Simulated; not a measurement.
{"formula": "Ba6ZnRu2O12", "space_group": "C2/m", "property": "effective masses", "method": {"name": "r²SCAN without spin–orbit coupling or phonons, as the bare bands' conductivity masses, averaged over each edge's carriers at 300 K", "program": "The DFT code and BoltzTraP2 26.3.1", "known_error": "We have no test on magnets or on bands as narrow as its electrons' and holes', whose masses depend strongly on the functional, and whose real carriers often hop as small polarons."}, "notes": ["A carrier's mass is the harmonic mean over directions.", "The distance to the next band is the least at one k-point, among the states within 0.1 eV of the edge.", "The moments are held in their order, which a real crystal may have lost at 300 K. Another order, even of nearly the same energy, can halve or double a heavy mass.", "Values are capped at 50 mₑ. A heavier mass is only rough, and the interpolation's noise can make it far too light.", "The calculated cell is nearly 3 copies of a smaller one. That folds the bands, so the next band can be the same one, brought from another wavevector.", "The remaining notes are on the crystal's structure and ground state.", "r²SCAN can choose the wrong magnetic order, or give one to a crystal that really has none."], "caution": "Some of these results are doubtful; see the notes after them.", "structure": {"cell": {"a": 17.32, "b": 5.772, "c": 7.17, "beta": 113.69}, "sites": [["Ba", "4i", 0.1146, 0, 0.7084], ["Ba", "4i", 0.2102, 0, 0.2874], ["Ba", "4i", 0.4523, 0, 0.7168], ["Zn", "2a", 0, 0, 0], ["Ru", "4i", 0.3319, 0, 0.0011], ["O", "4e", 0.25, 0.25, 0], ["O", "4i", 0.0513, 0, 0.3056], ["O", "4i", 0.2804, 0, 0.6978], ["O", "4i", 0.3807, 0, 0.304], ["O", "8j", 0.0904, 0.2678, 0.9992]], "relaxed_in": "r²SCAN", "starting_structure": "a guess, made by putting other elements into another crystal's structure, and relaxing or resizing it with learned potentials"}, "values": {"electron_mass_mₑ": 13, "electron_masses_by_direction_mₑ": {"along b": 6.1, "along c": 19, "normal to the bc plane": "over 50"}, "electron_density_of_states_mass_mₑ": 17, "effective_density_of_conduction_states_at_300_K_per_cm3": 1.8e+21, "distance_to_the_next_conduction_band_of_its_spin_eV": 0.01, "hole_mass_mₑ": 5.4, "hole_masses_by_direction_mₑ": {"along b": 3.2, "at 6° from a": 5.3, "at 6° from the normal to the ab plane": 19}, "hole_density_of_states_mass_mₑ": 5.9, "effective_density_of_valence_states_at_300_K_per_cm3": 3.6e+20, "distance_to_the_next_valence_band_of_its_spin_eV": 0.01}, "ground_state": {"method": "r²SCAN", "program": "dft", "energy_above_hull_meV_per_atom": 0, "magnetic_order": "antiferromagnetic"}, "notes_on_the_results": {"notes": ["Electrons: 6.08 mₑ along b, 19.1 along c and 50 normal to the bc plane, with a harmonic mean of 12.7. Their density-of-states mass, with all bands and valleys, is 17.0 mₑ. At the edge's own wavevector, the next band of its spin lies 0.04 eV higher. Among the states within 0.1 eV of the edge, that vertical distance falls to about 0.01 eV.", "The gap of these bands, 1.49 eV, is well under HSE06's, 2.75, so their edges may be other states than the real ones, or have other shapes.", "The remaining notes are on the crystal's structure and ground state.", "Without a U, the gap in r²SCAN of a compound with moments on an open d shell can be several times too narrow.", "The ground state leaves out spin–orbit coupling, which is strong on Ru, and can change or remove the moments, and with them the order and any gap."]}, "run_times": {"this_property": ["r²SCAN single point with band energies, 5 runs (21 atoms, 128 k-points, spin-polarised): from 40 s (bands at 50 k-points) to 2.7 min (bands at 320 k-points) on 16 vCPUs (AMD EPYC), summing to 9.0 min.", "BoltzTraP2, band interpolation and Boltzmann transport (21 atoms, 16 bands, 405 irreducible k-points): 11 s on 4 vCPUs (AMD EPYC).", "Together these used 2.4 vCPU-hours."]}}